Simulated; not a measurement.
{"material": "amorphous Si₈₅Y₁₀Ta₅ oxynitride with 21% N", "family": "silicate, aluminate and oxynitride glasses", "design": {"Al": 0, "Mg": 0, "Sr": 0, "La": 0, "Y": 10, "Sc": 0, "Ta": 5, "Ti": 0, "nitrogen": 21}, "nominal_atomic_percent": {"Si": 30.5, "Y": 3.59, "Ta": 1.79, "O": 50.66, "N": 13.47}, "method": "One small cell of this glass, which a learned potential quenched from the melt. r²SCAN in the DFT code relaxed the atoms without spin, in a cell whose volume the potential had set, and HSE06 was run on the result. A gap lies between a cell's highest filled and lowest empty levels at Γ, so tail and defect states count. The formation energy is from the elements' crystals and O₂ and N₂ molecules, with no correction. The quench is many orders of magnitude faster than any real melt's, and the glass has no hydrogen or pores, so a deposited film may be denser or lighter. This composition may crystallise, unmix or lose nitrogen when it is really melted.", "check_against_measurements": "None of these values has been checked against measurements.", "atoms_in_the_cell": {"N": 11, "O": 41, "Si": 24, "Ta": 2, "Y": 3}, "shows_crystalline_order": false, "formation_energy_ev_per_atom": -2.53, "r2scan_gap_ev": 3.181, "hse06_gap_ev": 4.211, "relaxation": {"converged": true, "steps": 9, "energy_change_ev": -0.155, "largest_force_left_ev_per_angstrom": 0.038}, "structure_from_the_learned_potential": {"cubic_cell_side_angstrom": 10.341, "positions_angstrom": {"N": [[9.507, 4.265, 1.265], [8.202, 2.733, 6.08], [4.823, 4.573, 1.69], [5.061, 5.855, 7.063], [9.038, 4.908, 5.026], [3.493, 2.262, 0.544], [0.056, 3.781, 7.464], [4.749, 5.268, 4.077], [6.925, 3.49, 3.409], [1.573, 1.403, 6.501], [1.727, 8.794, 6.817]], "O": [[6.228, 2.956, 0.215], [2.417, 8.638, 4.161], [0.454, 7.07, 5.051], [5.855, 0.833, 4.528], [1.961, 3.386, 4.165], [4.893, 7.781, 4.739], [7.269, 0.889, 9.306], [3.91, 10.227, 6.091], [6.43, 5.87, 9.432], [0.817, 8.667, 9.371], [9.425, 8.627, 7.487], [2.56, 4.866, 7.641], [0.619, 1.882, 1.644], [9.56, 1.227, 8.069], [4.425, 9.826, 2.888], [6.28, 6.779, 2.173], [3.749, 7.336, 2.369], [5.819, 1.533, 7.115], [4.356, 4.288, 9.278], [1.306, 1.884, 9.2], [9.216, 6.805, 3.0], [1.864, 4.258, 1.784], [3.89, 2.378, 5.585], [6.982, 7.664, 7.525], [0.84, 6.593, 1.294], [3.194, 0.353, 8.487], [9.318, 2.544, 3.496], [7.646, 9.991, 6.416], [0.491, 6.494, 7.767], [1.057, 4.863, 9.739], [2.203, 10.308, 0.484], [7.901, 5.148, 7.476], [10.262, 9.006, 1.661], [8.576, 1.695, 0.989], [8.293, 7.609, 5.286], [2.892, 6.547, 5.67], [3.411, 6.826, 9.271], [4.529, 2.34, 2.957], [8.739, 7.133, 0.463], [2.322, 1.082, 3.76], [6.274, 0.767, 1.667]], "Si": [[8.078, 8.426, 6.653], [0.662, 4.96, 0.945], [4.651, 3.539, 0.309], [4.892, 6.103, 2.511], [2.335, 2.1, 5.082], [8.928, 4.222, 6.623], [5.321, 0.844, 2.988], [9.331, 6.55, 4.589], [6.614, 6.109, 7.872], [0.543, 8.116, 7.896], [4.916, 1.153, 5.843], [4.487, 6.289, 5.456], [5.346, 3.85, 3.251], [2.551, 10.317, 7.004], [3.924, 8.474, 3.615], [2.698, 1.165, 9.834], [9.766, 7.489, 1.615], [3.873, 5.554, 8.362], [9.529, 2.727, 1.902], [7.019, 1.546, 0.429], [0.551, 2.126, 7.719], [1.857, 7.759, 5.415], [8.25, 3.43, 4.393], [1.052, 5.019, 8.15]], "Ta": [[7.699, 1.257, 7.34], [2.328, 2.491, 2.367]], "Y": [[7.451, 5.495, 0.911], [2.438, 8.042, 0.398], [10.285, 0.154, 0.142]]}}, "structure_relaxed_by_dft": {"cubic_cell_side_angstrom": 10.341, "positions_angstrom": {"N": [[9.504, 4.266, 1.318], [8.167, 2.749, 6.116], [4.818, 4.572, 1.689], [5.062, 5.872, 7.059], [9.0, 4.901, 5.035], [3.517, 2.262, 0.506], [0.053, 3.794, 7.465], [4.737, 5.26, 4.075], [6.899, 3.496, 3.428], [1.606, 1.432, 6.513], [1.719, 8.801, 6.802]], "O": [[6.258, 2.993, 0.23], [2.426, 8.626, 4.153], [0.447, 7.076, 5.046], [5.85, 0.821, 4.512], [1.975, 3.391, 4.133], [4.89, 7.759, 4.721], [7.274, 0.944, 9.304], [3.884, 10.237, 6.058], [6.398, 5.966, 9.434], [0.83, 8.699, 9.362], [9.42, 8.608, 7.491], [2.569, 4.833, 7.642], [0.603, 1.878, 1.685], [9.563, 1.228, 8.03], [4.442, 9.813, 2.867], [6.279, 6.777, 2.208], [3.747, 7.337, 2.344], [5.806, 1.482, 7.094], [4.381, 4.281, 9.261], [1.296, 1.863, 9.196], [9.205, 6.785, 2.99], [1.866, 4.201, 1.78], [3.909, 2.397, 5.548], [6.955, 7.707, 7.496], [0.859, 6.564, 1.307], [3.183, 0.323, 8.49], [9.303, 2.534, 3.547], [7.694, 10.005, 6.378], [0.519, 6.503, 7.788], [1.055, 4.857, 9.75], [2.196, 0.006, 0.508], [7.911, 5.199, 7.496], [10.339, 8.97, 1.681], [8.577, 1.699, 1.016], [8.29, 7.588, 5.275], [2.881, 6.539, 5.674], [3.386, 6.789, 9.275], [4.5, 2.318, 2.956], [8.774, 7.153, 0.457], [2.32, 1.084, 3.77], [6.267, 0.769, 1.645]], "Si": [[8.085, 8.421, 6.627], [0.661, 4.93, 0.966], [4.667, 3.551, 0.304], [4.887, 6.102, 2.518], [2.35, 2.112, 5.072], [8.909, 4.249, 6.64], [5.326, 0.838, 2.97], [9.327, 6.533, 4.578], [6.605, 6.155, 7.88], [0.551, 8.123, 7.892], [4.904, 1.153, 5.814], [4.476, 6.273, 5.452], [5.316, 3.838, 3.249], [2.55, 10.316, 6.999], [3.935, 8.464, 3.602], [2.701, 1.173, 9.82], [9.792, 7.465, 1.626], [3.882, 5.537, 8.349], [9.517, 2.732, 1.954], [7.029, 1.585, 0.442], [0.556, 2.134, 7.713], [1.857, 7.755, 5.405], [8.213, 3.418, 4.416], [1.062, 5.024, 8.159]], "Ta": [[7.689, 1.245, 7.341], [2.336, 2.451, 2.364]], "Y": [[7.443, 5.549, 0.909], [2.436, 8.007, 0.39], [10.295, 0.127, 0.19]]}}, "run_times": ["a learned potential's quench at 7 K/ps in LAMMPS, 4 melts to a run, 4 runs (396 to 401 atoms): 4,804 to 4,907 s each on 4 vCPUs (Intel Xeon).", "a learned potential's quench of 6 small cells in LAMMPS (81 atoms): 263 s on 4 vCPUs (Intel Xeon).", "r²SCAN relaxation, 6 runs (78 to 81 atoms): 33 to 50 s each on 16 vCPUs (AMD EPYC, Intel Xeon).", "r²SCAN single point, 6 runs (78 to 81 atoms): 6 to 13 s each on 16 vCPUs (AMD EPYC, Intel Xeon).", "HSE06 single point, 6 runs (78 to 81 atoms): 13 to 20 s each on 16 vCPUs (AMD EPYC, Intel Xeon)."]}